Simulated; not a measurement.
{"formula": "Ba3Ni2Al2", "space_group": "Pbcm", "property": "Bader charges", "method": {"name": "r²SCAN, with Bader's analysis of the density", "program": "our DFT code", "known_error": "In our tests on over 100 crystals, our DFT code's and VASP's mean charges of an element differed by 0.01 e in the median, and by about 0.3 e at most, in perchlorates, where our DFT code's match a calculation with all the electrons."}, "notes": ["Sites are numbered by element in the order of the structure's list, and are given only where an element's atoms differ by 0.05 e or more.", "A Bader charge is not an oxidation state: in a salt it's usually smaller, and in an alloy it also counts how the atoms share the space.", "Our own script averages the atoms' charges, and gives any maximum of the density on a bond between two like atoms of a non-metal or metalloid to those atoms.", "Electrons between the atoms, as in an electride, count as an atom's unless the density has a maximum there."], "caution": "The crystal's structure or ground state is in some doubt; see the notes after the results.", "structure": {"cell": {"a": 6.484, "b": 8.856, "c": 13.347}, "sites": [["Ba", "4d", 0.1978, 0.2252, 0.25], ["Ba", "8e", 0.342, 0.6026, 0.5933], ["Ni", "8e", 0.0976, 0.5275, 0.0822], ["Al", "4c", 0.1032, 0.25, 0], ["Al", "4d", 0.2586, 0.5781, 0.25]], "relaxed_in": "r²SCAN", "starting_structure": "a guess, made by putting other elements into a known structure and scaling its cell"}, "values": {"mean_charges_e": {"Ba": 0.96, "Ni": -1.33, "Al": -0.11}, "charges_of_unlike_sites_e": {"Al1": 0.05, "Al2": -0.26}, "mean_basin_volumes_Å3": {"Ba": 29.8, "Ni": 24.8, "Al": 26.3}}, "ground_state": {"method": "r²SCAN", "program": "our DFT code", "energy_above_hull_meV_per_atom": 300, "magnetic_order": "none"}, "notes_on_the_results": {"notes": ["The remaining notes are on the crystal's structure and ground state.", "The crystal's relaxation moved far from the starting structure."]}, "run_times": {"this_property": ["Our DFT code, r²SCAN single point with Bader charges (28 atoms, 120 k-points): 56 s on 16 vCPUs (Intel Xeon)."]}}